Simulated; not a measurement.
{"reaction": "Sb(N(CH3)2)3 + NH2 → Sb(CH3NCH2)(N(CH3)2)2 + NH3", "what": "Abstraction in the gas: NH2 takes H from C.", "about": "One reaction of two uncharged molecules in the gas. The first is a precursor for atomic layer or chemical vapour deposition, a fragment of one or the product of its earlier exchanges, and the other a co-reactant, etchant, by-product or radical that it may meet. Such reactions run where doses overlap, and are only analogues of those on a surface. The reaction was listed by rule, so the same pair may react faster in another way, and its molecules may never have been made. Each is taken as a monomer, though some, such as BH3 and many of Al's, dimerise. Formulas show which atoms are joined, and no multiple bonds.", "method": {"program": "PySCF 2.15.1, in Gaussian basis sets with density fitting. Elements beyond Kr have scalar-relativistic core potentials, and lighter ones no relativity.", "search": "The learned potential OrbMol-v2 searched each molecule's shapes, conformers and spins. It sought the path from random guesses with the bonds half made, and by drawing the free molecules together, and followed each saddle down on both sides. Isomers of one complex are taken to interconvert freely.", "structures": "The lowest few forms of each molecule and the lowest path's saddles were relaxed in ωB97X-D3(BJ), in def2-TZVP with def2-SVP on C and H. So were that path's intermediates, and the reactants' complex and the deepest one where the potential binds them by over 34 kJ/mol, in one whole spin. That functional also gave the harmonic vibrations (by finite differences), the dipoles, the Mayer bond orders and the Hirshfeld charges, whose free atoms are spherical, spin-restricted Hartree–Fock ones.", "energies": "Single points on those structures in def2-TZVPD, with no counterpoise correction. ωB97M-V is the main method, and each molecule has the spin that is lowest in it. Open shells are unrestricted, and so is a singlet saddle, pair's complex or molecule with a partly filled d shell, where ωB97X-D3(BJ) finds that lower. Those states were tested for stability only in that functional, from which the others start. The d⁰ molecules of Cr, Ru and Os were tested too, unless a doubt says otherwise, but are taken as open shells only where all four functionals prefer that by 8 kJ/mol or more, since exact exchange favours it. Other singlet molecules are restricted and untested. r²SCAN has no exact exchange, and usually puts barriers too low. Spin–orbit coupling is left out, but for the levels of free O, OH and halogen atoms, which are from separate first-order PBE0 runs in our DFT code.", "thermal_terms": "Ideal gases at 1 bar, of rigid rotors with unscaled harmonic vibrations, each in one conformer. The entropy of modes under about 100 cm⁻¹ is damped by Grimme's formula. All the methods share these terms.", "rates": "Transition-state theory from the free reactants over each saddle, with Eckart's tunnelling. That is in series with their meeting, as hard spheres 5 Å across, and with the products' parting, by detailed balance with such a meeting (or for a single product, with its falling apart at kT/h). They're forward rates, in the limit of high pressure, with any complex in a steady state. An error of 10 kJ/mol changes one eightfold at 300 °C. The shared entropies' error can be tenfold too, and isn't in the spread."}, "known_errors": ["Against measurements on small molecules, ωB97M-V missed three of our five marks. Its reaction enthalpies are off by 7 kJ/mol on average (8%) in 27 cases with no transition metal, which passed, and by 20 (24%) in 14 with one, which missed. Its 16 rates of abstraction are off threefold on average, which passed. Its 12 other rates are off twentyfold, and their changes between like cases by 106%, which missed. The worst are its only two of transition metals: Ti(NMe2)4 with NH3 is ten million times too slow, for no known reason, and Fe(CO)4 with H2, which changes spin, 20,000 times too fast. Its 20 activation energies are off by 7 kJ/mol (42%), which missed. In that order CCSD(T), which lacks that Ti case, is off by 6%, 16%, elevenfold, eightfold and 21%. Four more cases have no calculated rate. Nearly all the rates are of silanes and germanes, and none is of Mo, W, Ru, Rh or Ir, nor of an exchange between centres, a silylation, an addition to an oxo or a transfer of O.", "In 47 random cases with a rate, most of them small, a separate search from other random starts gave one over ten times higher in 1 (2%), by 300,000 times, and over ten times lower in 2.", "DFT refines only the potential's lowest saddle for a stage, unless that fails. "], "molecules": {"Sb(N(CH3)2)3": {"spin": "singlet", "reacting_bonds": ["C–H 1.11 Å, order 0.95"], "charges_e": ["Sb +0.45", "C -0.08"], "dipole_D": 0.31, "symmetry_number": 1}, "NH2": {"spin": "doublet", "dipole_D": 1.95, "symmetry_number": 2}, "Sb(CH3NCH2)(N(CH3)2)2": {"spin": "doublet", "charges_e": ["Sb +0.47"], "dipole_D": 1.38, "symmetry_number": 1}, "NH3": {"spin": "singlet", "reacting_bonds": ["N–H 1.01 Å, order 1.00"], "charges_e": ["N -0.33"], "dipole_D": 1.7, "symmetry_number": 3}}, "reaction_enthalpy_at_298_K_kJ_mol": {"ωB97M-V": -72.5, "PW6B95-D3(BJ)": -75.7, "PBE0-D3(BJ)": -72.5, "r²SCAN-D4": -71.7, "range": "4.0 kJ/mol, 5% of their mean size", "signs": "agree"}, "of_which_zero_point_kJ_mol": 3.3, "reaction_entropy_at_298_K_J_mol_K": 12.7, "ωB97M-V_reaction_free_energy_at_1_bar_kJ_mol": {"100 °C": -77.3, "200 °C": -78.7, "300 °C": -80.2, "400 °C": -81.7}, "paths": [{"whole_spin": "doublet", "tries": 224, "path": "The lowest found. A lower one may exist.", "stages": [{"saddle_between": "the reactants' complex and the products' complex, by descents on the potential, whose saddle is like this one", "imaginary_mode_cm-1": "866i", "enthalpy_over_the_free_reactants_at_298_K_kJ_mol": {"ωB97M-V": 12.2, "PW6B95-D3(BJ)": -2.7, "PBE0-D3(BJ)": -6.4, "r²SCAN-D4": -15.2, "range": "27.4 kJ/mol, 300% of their mean size", "signs": "differ"}, "of_which_zero_point_kJ_mol": -0.5, "entropy_at_298_K_J_mol_K": -134.7, "parting": ["C–H 1.21 Å, order 0.70"], "forming": ["N–H 1.48 Å, order 0.33"], "charge_on_the_first_reactants_atoms_e": 0.1, "spin_on_them": 0.39, "structure_Å": "Sb 0.00 0.00 0.00; C -0.22 -2.96 -0.79; H 0.69 -3.41 -1.22; H -0.79 -2.50 -1.61; H -0.83 -3.79 -0.38; N 0.07 -1.99 0.24; C 0.82 -2.52 1.36; H 1.00 -1.73 2.11; H 1.80 -2.93 1.06; H 0.26 -3.33 1.87; C 1.37 -0.55 -2.65; H 0.45 -1.11 -2.84; H 2.18 -1.29 -2.43; H 1.64 -0.03 -3.58; N 1.19 0.40 -1.57; C 2.37 1.20 -1.31; H 3.27 0.59 -1.09; H 2.61 1.84 -2.18; H 2.20 1.87 -0.45; C -1.83 0.45 -2.41; H -1.80 -0.47 -3.21; H -2.79 0.96 -2.58; H -0.99 1.10 -2.69; N -1.69 -0.07 -1.11; C -2.84 -0.78 -0.59; H -2.65 -1.12 0.44; H -3.74 -0.14 -0.59; H -3.06 -1.68 -1.20; N -1.75 -1.68 -4.06; H -1.42 -1.21 -4.91; H -2.76 -1.77 -4.22"}], "lowest_complexes_found": [{"what": "the reactants' complex", "enthalpy_over_the_free_reactants_at_298_K_kJ_mol": {"ωB97M-V": -75.4, "PW6B95-D3(BJ)": -77.3, "PBE0-D3(BJ)": -74.5, "r²SCAN-D4": -78.9, "range": "4.4 kJ/mol, 6% of their mean size", "signs": "agree"}, "entropy_at_298_K_J_mol_K": -118.9, "parting": ["C–H 1.10 Å, order 0.96"], "forming": ["N–H 2.69 Å, order 0.00"], "other_bonds_between_the_two": ["Sb–N 2.03 Å, order 0.97"], "charge_on_the_first_reactants_atoms_e": 0.17, "spin_on_them": 1.0}]}], "rates": {"°C": [100, 200, 300, 400], "log10_rate_constant_cm3_per_molecule_and_s": {"ωB97M-V": [-15.0, -14.6, -14.3, -14.1], "PW6B95-D3(BJ)": [-13.2, -13.2, -13.1, -13.1], "PBE0-D3(BJ)": [-12.6, -12.7, -12.7, -12.7], "r²SCAN-D4": [-11.4, -11.7, -11.9, -12.0], "range": [3.6, 2.9, 2.4, 2.1]}, "ωB97M-V_log10_chance_per_collision": [-5.8, -5.4, -5.2, -5.0], "ωB97M-V_limited_at_300_°C_by": "a saddle", "ωB97M-V_tunnelling_factor_at_the_highest_saddle": [1.6, 1.3, 1.2, 1.2]}, "run_times": ["search over shapes, conformers and spins, with the learned potential OrbMol-v2, 2 runs (27 to 28 atoms): 130 to 161 s each on 16 vCPUs (AMD EPYC).", "ωB97X-D3(BJ) relaxations and vibrations, and single points in four functionals, in PySCF, 2 runs (27 to 28 atoms): 1,837 to 3,752 s each on 16 vCPUs (AMD EPYC).", "search over shapes, conformers and spins, with the learned potential OrbMol-v2, 2 runs (3 to 4 atoms): 9 to 12 s each on 4 vCPUs (AMD EPYC).", "ωB97X-D3(BJ) relaxations and vibrations, and single points in four functionals, in PySCF, 2 runs (3 to 4 atoms): 12 to 16 s each on 4 vCPUs (AMD EPYC).", "search for a reaction's path, with the learned potential OrbMol-v2, 2 runs (31 atoms): 1,354 to 1,978 s each on 16 vCPUs (AMD EPYC).", "ωB97X-D3(BJ) saddle search and vibrations, and single points in four functionals, in PySCF (31 atoms): 5,294 s on 16 vCPUs (Intel Xeon).", "ωB97X-D3(BJ) relaxation of a complex, its vibrations, and single points in four functionals, in PySCF (31 atoms): 5,862 s on 16 vCPUs (Intel Xeon)."]}